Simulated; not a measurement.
{"series": "4 layers of MoSe₂, stacked as AbA BcB AbA BcB", "what_changes": "the vertical field", "about": "These values are gathered from the members' own records, and the series may have further members that aren't given here. A pair of members is compared in the methods that have both. The methods disagree on it if two put it in opposite orders, each by more than any stated margin, and it's otherwise too close to tell if one is within that margin. Signs are counted likewise. A percentage is null where the mean size is within the margin. Agreement between methods doesn't show that they're right.", "quantities": [{"quantity": "the gap in the stack, in eV", "methods_and_checks": ["Plane-wave PAW DFT in VASP, for free-standing layers with static nuclei, each in its method's own structure. Any values in HSE06 or the RPA are instead single points on the r²SCAN+rVV10 structures. Each layer's type of structure is assumed, and it may never have been made in that form. A stacking's letters are its planes' sites from the bottom, with capitals for the anions and a space between layers. A step is the electrostatic potential in the vacuum above less that below. The response to a field wasn't checked against measurements. The atoms are held."], "members": [{"member": "−2 V/nm", "r²SCAN+rVV10": 0.865, "LDA": 0.731, "HSE06": 1.233}, {"member": "−1 V/nm", "r²SCAN+rVV10": 1.062, "rev-vdW-DF2": 0.892, "LDA": 0.818}, {"member": "−0.4 V/nm", "r²SCAN+rVV10": 1.119, "rev-vdW-DF2": 0.934, "LDA": 0.85}, {"member": "0 V/nm", "r²SCAN+rVV10": 1.134, "rev-vdW-DF2": 0.946, "LDA": 0.859, "HSE06": 1.552}, {"member": "+0.4 V/nm", "r²SCAN+rVV10": 1.125, "rev-vdW-DF2": 0.94, "LDA": 0.857}, {"member": "+1 V/nm", "r²SCAN+rVV10": 1.045, "rev-vdW-DF2": 0.899, "LDA": 0.829}, {"member": "+2 V/nm", "r²SCAN+rVV10": 0.822, "rev-vdW-DF2": 0.771, "LDA": 0.731, "HSE06": 1.193}], "agreement": {"margin": 0.003, "all methods": {"on_each_member's_sign": {"agree": 7, "disagree": 0}, "on_each_pair's_order": {"agree": 18, "disagree": 1, "too_close_to_tell": 2}}, "LDA against r²SCAN+rVV10": {"on_each_member's_sign": {"agree": 7, "disagree": 0}, "on_each_pair's_order": {"agree": 18, "disagree": 1, "too_close_to_tell": 2}, "mean_difference": -0.214, "mean_absolute_difference_as_percent_of_the_mean_size": 20.9, "mean_absolute_difference_in_changes_between_members_as_percent_of_their_mean_size": 57.1}, "rev-vdW-DF2 against r²SCAN+rVV10": {"on_each_member's_sign": {"agree": 6, "disagree": 0}, "on_each_pair's_order": {"agree": 14, "disagree": 1}, "mean_difference": -0.154, "mean_absolute_difference_as_percent_of_the_mean_size": 14.7, "mean_absolute_difference_in_changes_between_members_as_percent_of_their_mean_size": 44.0}, "HSE06 against r²SCAN+rVV10": {"on_each_member's_sign": {"agree": 3, "disagree": 0}, "on_each_pair's_order": {"agree": 3, "disagree": 0}, "mean_difference": 0.386, "mean_absolute_difference_as_percent_of_the_mean_size": 41.0, "mean_absolute_difference_in_changes_between_members_as_percent_of_their_mean_size": 16.0}}}]}